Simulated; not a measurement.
{"film": "amorphous In–Ga–Zn oxide (In:Ga:Zn = 2:1:1)", "defect": "two H in an oxygen vacancy", "series": "Pairs of H in oxygen vacancies in amorphous In–Ga–Zn oxide (In:Ga:Zn = 2:1:1), from site to site", "method": "Plane-wave PAW DFT in our DFT code, at the one k-point (¼, ¼, ¼) and at the film's own fixed lattice. r²SCAN found the structures, with the middle of a smooth cutoff at 330 eV in the searches and then at 540 eV. HSE06, DD-PBE0 and HISS are single points at those structures, at 510 eV. DD-PBE0 has 1/ε∞ = 0.267 of exact exchange, by the film's calculated ε∞, and HISS is a double range-separated hybrid. An even number of electrons was relaxed without spin, and then tested for a lower magnetic state in r²SCAN, but in the hybrids only at saddles with a narrow gap. \"HSE06, relaxed\" is no single point, but has each structure converged again in HSE06. At each charge DFT relaxed starting structures about the site, and for a full shell that stayed there a learned potential proposed more. The lowest form at the site was taken, which needn't be the lowest in the cell. Where hops were searched, it then settled, step by step, into any lower minimum that it reaches with its electrons kept, either over less than 0.2 eV or, if that minimum is no hop away, by a way no higher than its lowest hop. Values are for the settled form unless they say otherwise. At charge 0 only forms with both H on metals were searched, and others may lie lower. At +2, which was searched less widely, the pair is H₂, or one H on metal with a hydroxyl near it. A hop moves an O or H by over 1.5 Å to another site, or changes what an H is bonded to. It keeps any trapped electrons at every minimum and saddle on its way, and in r²SCAN has a barrier back of at least 0.15 eV. Its barrier is r²SCAN's highest saddle over the start, with no zero-point energy or correction for images. Where it has several, those within 0.1 eV of that one were tested too, and some lower ones, as where its prefactor is large. Its rate adds the waiting time over any of them that lengthens the wait by a quarter or more in some method. An untested one may still be the slowest. A rate is along that one way, and counts no time in any minimum but the start. A hop's end may fall further. A single hop may be undone, so these aren't the activation energies of diffusion. Climbing-image nudged elastic bands (NEBs) ran towards the likeliest neighbouring minima. A saddle was sought at each hump, and any that converged was relaxed down both sides, until saddles, or NEBs with no hump, joined the two ends, or a few rounds had run. The lowest hops found are given, with each sort of end in turn. Rates are from harmonic transition-state theory with quantum modes and no thermal expansion, times Skodje and Truhlar's tunnelling factor for a parabolic barrier. A prefactor is one saddle's rate divided by exp(−barrier/kT), so it includes the zero-point energy, which the barrier leaves out. Every method's rate has r²SCAN's prefactor, in which any other mode within 15 cm⁻¹ of zero counts as 15. The modes are the whole cell's, at the lower cutoff. Structures and charges are r²SCAN's. In, Ga and Zn count as bonded to O within 2.65, 2.35 and 2.5 Å, and to H within 2.45, 2.2 and 2.25. A bond to O is broken or made if it passes that by 0.15 Å on both sides. Coordinates are in Å from the O, the vacant site, the H or the middle of two H.", "film's_making": "The film is modelled by 8 cubic, periodic and stoichiometric cells of 171 atoms, with no surface and no hydrogen of their own. A learned potential cooled each from a melt, at 10 K/ps from 1,900 to 700 K, at no pressure. r²SCAN relaxed the cells to zero pressure, though a cube keeps a shear stress of about 1 GPa, and aged them: it put a vacancy (neutral, and +2) or a proton at each O, or a hydride beside each metal atom, relaxed, undid that and relaxed again, and kept any form that was over 0.04 eV lower with no O–O or metal–metal bond. A wider search can still find lower ones. A sputtered or ALD film isn't made so, and its structure may differ.", "known_errors": "At 34 sites r²SCAN's search was repeated with twice the effort and another seed. Of their 50 lowest barriers, 37 stayed within 0.05 eV. The rest moved by a median of 24%, and three several-fold, mostly as the defect began in another form. At the full cutoff and with opposite finite differences, 12 hops' r²SCAN prefactors moved by 0.08 of a decade (root mean square; 20%), but the harmonic approximation itself wasn't tested. Converged again in cells eight times as large, in r²SCAN at the lower cutoff, 61 barriers moved by 0.10 eV (root mean square; 12% of their mean), and most where the defect rearranges the film widely. Nine more had saddles whose filled level lay over r²SCAN's conduction edge or within 0.3 eV of it, and at least four of those ionised. Even with their electrons kept at the defect, the nine fell by 25% on average (17% in HSE06 at those structures), and two by over 75%. At the same structures, 31 r²SCAN barriers differed in VASP by 0.05 eV (root mean square; 6%). Against the RPA at the same structures, 36 barriers of defects with H were on average 12% lower in r²SCAN, and 7 to 8% in HSE06 and DD-PBE0, while HISS's scattered by 12%. For 24 of bare vacancies, the root mean square difference was 5% in HSE06 and DD-PBE0, 10% in r²SCAN and 14% in HISS.", "lab_check": "We found no measured barrier or rate that is known to be this defect's, so these values are unchecked. Models of films' anneals and transistors' drift that were built on like calculations have missed their tests against measurements.", "cell": {"atoms": "In36 Ga18 Zn18 O99", "side_Å": 13.0, "film's_density_g/cm³": 6.1}, "site": "cell 6, site 131 (In3), an O that was chosen at random, apart from its cell's others", "charges": [{"charge": "0", "start": {"vacant_O_site_in_the_perfect_film": {"its_metals_(and_how_many_O_each_has)": "In at 2.02 Å (5 O), In at 2.06 Å (6 O), In at 2.12 Å (6 O)", "Bader_charge_e": -1.26, "electron's_potential_energy_over_the_mean_at_O_eV": 0.19}, "hydrogen_is": "two H on metals", "hydrogen": [{"nearest_O_Å": 2.434, "its_metals": "In at 1.73 Å (4 O)", "other_H_Å": 2.559, "Bader_charge_e": -0.37}, {"nearest_O_Å": 2.66, "its_metals": "In at 1.80 Å (4 O), In at 1.93 Å (5 O)", "other_H_Å": 2.559, "Bader_charge_e": -0.44}]}, "search": "31 relaxations at neighbouring places, 16 NEBs and 20 saddles", "ionising": "It can give electrons to the conduction band, as it becomes one H on metal and a hydroxyl. In r²SCAN the lowest such way found has its top 1.12 eV over the start. That is only an upper bound, and has no rate, since the band lies well over its true edge at this k-point.", "hops": [{"hop": "H moves among the metals", "saddles_on_the_way": 2, "H_moves_Å": [1.71, 1.64], "film's_change": {"furthest_move": "O by 0.74 Å", "move_over_0.5_Å": "2 O and 1 Zn", "bonds_broken": "1 Ga–O and 1 Zn–O", "bonds_made": "1 In–O and 1 Zn–O"}, "saddle": {"its_unstable_mode_moves_most": "H", "hydrogen": [{"nearest_O_Å": 2.397, "its_metals": "In at 1.91 Å (5 O), In at 2.01 Å (4 O), In at 2.24 Å (5 O)", "other_H_Å": 2.593, "Bader_charge_e": -0.46}, {"nearest_O_Å": 2.531, "its_metals": "In at 1.85 Å (4 O), Ga at 2.19 Å (4 O)", "other_H_Å": 2.593, "Bader_charge_e": -0.46}], "imaginary_wavenumber_cm⁻¹": 272}, "end": {"hydrogen_is": "two H on metals", "hydrogen": [{"nearest_O_Å": 2.431, "its_metals": "In at 1.82 Å (4 O), In at 1.92 Å (5 O), In at 2.37 Å (5 O)", "other_H_Å": 2.454, "Bader_charge_e": -0.47}, {"nearest_O_Å": 2.487, "its_metals": "Ga at 1.62 Å (4 O), In at 2.17 Å (4 O)", "other_H_Å": 2.454, "Bader_charge_e": -0.46}]}, "end_over_the_start_eV": {"r²SCAN": 0.15, "HSE06": 0.27, "DD-PBE0": 0.28, "HISS": 0.36, "HSE06, relaxed": 0.26}, "barrier_eV": {"r²SCAN": 0.37, "HSE06": 0.45, "DD-PBE0": 0.47, "HISS": 0.57, "HSE06, relaxed": 0.45}, "barrier's_range_across_methods": {"eV": 0.21, "percent_of_their_mean": 45}, "zero-point_change_eV": -0.07, "rates": {"100 °C": {"prefactor_THz": 67.0, "log10_of_the_rate_per_second": {"r²SCAN": 8.9, "HSE06": 7.7, "DD-PBE0": 7.5, "HISS": 6.1, "HSE06, relaxed": 7.7}, "range_in_decades": 2.8, "H's_rate_over_D's": 1.6}, "250 °C": {"prefactor_THz": 44.0, "log10_of_the_rate_per_second": {"r²SCAN": 10.1, "HSE06": 9.3, "DD-PBE0": 9.2, "HISS": 8.1, "HSE06, relaxed": 9.3}, "range_in_decades": 2.0, "H's_rate_over_D's": 1.4}, "400 °C": {"prefactor_THz": 36.0, "log10_of_the_rate_per_second": {"r²SCAN": 10.8, "HSE06": 10.2, "DD-PBE0": 10.1, "HISS": 9.3, "HSE06, relaxed": 10.2}, "range_in_decades": 1.5, "H's_rate_over_D's": 1.4}}}, {"hop": "from two H on metals to H₂", "saddles_on_the_way": 1, "H_moves_Å": [1.21, 2.99], "film's_change": {"furthest_move": "O by 0.73 Å", "move_over_0.5_Å": "1 O", "bonds_broken": "1 Ga–O", "bonds_made": "1 In–O and 1 Ga–O"}, "saddle": {"its_unstable_mode_moves_most": "H", "hydrogen": [{"nearest_O_Å": 2.477, "its_metals": "In at 1.83 Å (5 O)", "other_H_Å": 1.174, "Bader_charge_e": -0.31}, {"nearest_O_Å": 2.494, "its_metals": "In at 1.89 Å (4 O), In at 2.13 Å (5 O), In at 2.32 Å (5 O)", "other_H_Å": 1.174, "Bader_charge_e": -0.18}], "imaginary_wavenumber_cm⁻¹": 1076}, "end": {"hydrogen_is": "H₂", "hydrogen": [{"nearest_O_Å": 2.009, "its_metals": "In at 2.45 Å (5 O)", "other_H_Å": 0.755, "Bader_charge_e": 0.0}, {"nearest_O_Å": 2.354, "other_H_Å": 0.755, "Bader_charge_e": -0.05}], "trapped_electrons": {"of_the_highest_filled_level": "In with 4 O has 22% (and gains 0.69 e), In with 5 O has 13% (and gains 0.41 e)", "closest_of_those_metals": "In–In at 2.84 Å, against 3.56 in the perfect film"}}, "end_over_the_start_eV": {"r²SCAN": -0.34, "HSE06": -0.26, "DD-PBE0": -0.23, "HISS": -0.05, "HSE06, relaxed": -0.27}, "barrier's_range_across_methods": {"eV": 0.33, "percent_of_their_mean": 27}, "zero-point_change_eV": -0.08, "rates": {"100 °C": {"prefactor_THz": 81.0, "log10_of_the_rate_per_second": {"r²SCAN": -0.3, "HSE06": -1.8, "DD-PBE0": -2.3, "HISS": -4.8, "HSE06, relaxed": -1.8}, "range_in_decades": 4.4, "H's_rate_over_D's": 3.1}, "250 °C": {"prefactor_THz": 33.0, "log10_of_the_rate_per_second": {"r²SCAN": 3.3, "HSE06": 2.3, "DD-PBE0": 2.0, "HISS": 0.2, "HSE06, relaxed": 2.3}, "range_in_decades": 3.2, "H's_rate_over_D's": 2.1}, "400 °C": {"prefactor_THz": 22.0, "log10_of_the_rate_per_second": {"r²SCAN": 5.4, "HSE06": 4.7, "DD-PBE0": 4.4, "HISS": 3.0, "HSE06, relaxed": 4.6}, "range_in_decades": 2.4, "H's_rate_over_D's": 1.8}}}, {"hop": "from two H on metals to one H on metal and a hydroxyl", "saddles_on_the_way": 1, "H_moves_Å": [0.63, 1.7], "film's_change": {"furthest_move": "O by 0.66 Å", "move_over_0.5_Å": "2 O", "bonds_broken": "1 In–O", "bonds_made": "1 In–O and 1 Ga–O"}, "saddle": {"its_unstable_mode_moves_most": "H", "hydrogen": [{"nearest_O_Å": 2.444, "its_metals": "In at 1.76 Å (5 O)", "other_H_Å": 3.339, "Bader_charge_e": -0.4}, {"nearest_O_Å": 1.497, "its_metals": "In at 2.02 Å (5 O), In at 2.07 Å (4 O)", "other_H_Å": 3.339, "Bader_charge_e": -0.07}], "imaginary_wavenumber_cm⁻¹": 1233}, "end": {"hydrogen_is": "one H on metal and a hydroxyl", "hydrogen": [{"nearest_O_Å": 2.492, "its_metals": "In at 1.79 Å (5 O)", "other_H_Å": 4.743, "Bader_charge_e": -0.42}, {"nearest_O_Å": 0.968, "next_O_Å": 2.51, "between_those_O_Å": 2.9, "nearest_O's_metals": "In at 2.17 Å (6 O), In at 2.41 Å (5 O), In at 2.57 Å (5 O)", "other_H_Å": 4.743, "Bader_charge_e": 0.53}], "trapped_electrons": {"of_the_highest_filled_level": "In with 4 O has 19% (and gains 0.66 e), In with 5 O has 13% (and gains 0.47 e)", "closest_of_those_metals": "In–In at 2.82 Å, against 3.56 in the perfect film"}}, "end_over_the_start_eV": {"r²SCAN": -0.26, "HSE06": -0.37, "DD-PBE0": -0.36, "HISS": -0.27, "HSE06, relaxed": -0.36}, "barrier_eV": {"r²SCAN": 1.12, "HSE06": 1.18, "DD-PBE0": 1.21, "HISS": 1.44}, "barrier's_range_across_methods": {"eV": 0.32, "percent_of_their_mean": 26}, "zero-point_change_eV": -0.1, "rates": {"100 °C": {"prefactor_THz": 1600.0, "log10_of_the_rate_per_second": {"r²SCAN": 0.1, "HSE06": -0.7, "DD-PBE0": -1.1, "HISS": -4.2, "HSE06, relaxed": -0.6}, "range_in_decades": 4.4, "H's_rate_over_D's": 4.1}, "250 °C": {"prefactor_THz": 480.0, "log10_of_the_rate_per_second": {"r²SCAN": 3.9, "HSE06": 3.4, "DD-PBE0": 3.0, "HISS": 0.8, "HSE06, relaxed": 3.4}, "range_in_decades": 3.1, "H's_rate_over_D's": 2.3}, "400 °C": {"prefactor_THz": 300.0, "log10_of_the_rate_per_second": {"r²SCAN": 6.1, "HSE06": 5.7, "DD-PBE0": 5.4, "HISS": 3.7, "HSE06, relaxed": 5.7}, "range_in_decades": 2.4, "H's_rate_over_D's": 1.9}}}]}], "note_on_the_runs": "A run of rough relaxations has up to four, with the time of all and the steps of the longest.", "run_times": ["rough r²SCAN relaxations of a search, in our DFT code, 8 runs (172 atoms): 375 to 555 s each on 8 vCPUs (AMD EPYC).", "rough r²SCAN bands, with their saddles and descents, in our DFT code, 16 runs (172 atoms): 346 to 1,933 s each on 8 vCPUs (AMD EPYC, Intel Xeon).", "r²SCAN saddle search and single point, in our DFT code, 4 runs (172 atoms): 231 to 391 s each on 8 vCPUs (AMD EPYC).", "single points in HSE06, DD-PBE0, HISS, with the search for lower states, in our DFT code (172 atoms): 74 s on one H100.", "HSE06 saddle search and single point, in our DFT code (172 atoms): 33 s on one H100.", "r²SCAN relaxation and single point, in our DFT code, 3 runs (172 atoms): 252 to 342 s each on 8 vCPUs (AMD EPYC).", "single points in HSE06, DD-PBE0, HISS, with the search for lower states, in our DFT code, 5 runs (172 atoms): 38 to 106 s each on one H200.", "HSE06 relaxation and single point, in our DFT code, 2 runs (172 atoms): 26 to 27 s each on one H200.", "the whole cell's rough r²SCAN force constants, by finite differences, in our DFT code, 3 runs (172 atoms): 176 to 203 s each on one H200.", "the whole cell's rough r²SCAN force constants, by finite differences, in our DFT code (172 atoms): 222 s on one H100.", "HSE06 saddle search and single point, in our DFT code, 2 runs (172 atoms): 30 to 33 s each on one H200.", "HSE06 relaxation and single point, in our DFT code (172 atoms): 30 s on one H100."]}